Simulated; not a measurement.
{"film": "amorphous In–Ga–Zn oxide (In:Ga:Zn = 5:1:3)", "defect": "an added H₂ molecule", "series": "H₂ molecules in amorphous In–Ga–Zn oxide (In:Ga:Zn = 5:1:3), from site to site", "method": "Plane-wave PAW DFT in our DFT code, at the one k-point (¼, ¼, ¼) and at the film's own fixed lattice. r²SCAN found the structures, with the middle of a smooth cutoff at 330 eV in the searches and then at 540 eV. HSE06, DD-PBE0 and HISS are single points at those structures, at 510 eV. DD-PBE0 has 1/ε∞ = 0.255 of exact exchange, by the film's calculated ε∞, and HISS is a double range-separated hybrid. An even number of electrons was relaxed without spin, and then tested for a lower magnetic state in r²SCAN, but in the hybrids only at saddles with a narrow gap. \"HSE06, relaxed\" is no single point, but has each structure converged again in HSE06. At each charge DFT relaxed starting structures about the site, and for a full shell that stayed there a learned potential proposed more. The lowest form at the site was taken, which needn't be the lowest in the cell. Where hops were searched, it then settled, step by step, into any lower minimum that it reaches with its electrons kept, either over less than 0.2 eV or, if that minimum is no hop away, by a way no higher than its lowest hop. Values are for the settled form unless they say otherwise. Only intact H₂ was searched, and a split pair may lie lower. Its turning is treated as a harmonic vibration, which is crude in a wide void. A hop moves an O or H by over 1.5 Å to another site, or changes what an H is bonded to. It keeps any trapped electrons at every minimum and saddle on its way, and in r²SCAN has a barrier back of at least 0.15 eV. Its barrier is r²SCAN's highest saddle over the start, with no zero-point energy or correction for images. Where it has several, those within 0.1 eV of that one were tested too, and some lower ones, as where its prefactor is large. Its rate adds the waiting time over any of them that lengthens the wait by a quarter or more in some method. An untested one may still be the slowest. A rate is along that one way, and counts no time in any minimum but the start. A hop's end may fall further. A single hop may be undone, so these aren't the activation energies of diffusion. Climbing-image nudged elastic bands (NEBs) ran towards the likeliest neighbouring minima. A saddle was sought at each hump, and any that converged was relaxed down both sides, until saddles, or NEBs with no hump, joined the two ends, or a few rounds had run. The lowest hops found are given, with each sort of end in turn. Rates are from harmonic transition-state theory with quantum modes and no thermal expansion, times Skodje and Truhlar's tunnelling factor for a parabolic barrier. A prefactor is one saddle's rate divided by exp(−barrier/kT), so it includes the zero-point energy, which the barrier leaves out. Every method's rate has r²SCAN's prefactor, in which any other mode within 15 cm⁻¹ of zero counts as 15. The modes are the whole cell's, at the lower cutoff. Structures and charges are r²SCAN's. In, Ga and Zn count as bonded to O within 2.65, 2.35 and 2.5 Å, and to H within 2.45, 2.2 and 2.25. A bond to O is broken or made if it passes that by 0.15 Å on both sides. Coordinates are in Å from the O, the vacant site, the H or the middle of two H.", "film's_making": "The film is modelled by 6 cubic, periodic and stoichiometric cells of 168 atoms, with no surface and no hydrogen of their own. A learned potential cooled each from a melt, at 10 K/ps from 1,900 to 700 K, at no pressure. 2 more of this film's cells were dropped for beginning to crystallise. r²SCAN relaxed the cells to zero pressure, though a cube keeps a shear stress of about 1 GPa, and aged them: it put a vacancy (neutral, and +2) or a proton at each O, or a hydride beside each metal atom, relaxed, undid that and relaxed again, and kept any form that was over 0.04 eV lower with no O–O or metal–metal bond. A wider search can still find lower ones. A sputtered or ALD film isn't made so, and its structure may differ.", "known_errors": "At 34 sites r²SCAN's search was repeated with twice the effort and another seed. Of their 50 lowest barriers, 37 stayed within 0.05 eV. The rest moved by a median of 24%, and three several-fold, mostly as the defect began in another form. At the full cutoff and with opposite finite differences, 12 hops' r²SCAN prefactors moved by 0.08 of a decade (root mean square; 20%), but the harmonic approximation itself wasn't tested. Converged again in cells eight times as large, in r²SCAN at the lower cutoff, 61 barriers moved by 0.10 eV (root mean square; 12% of their mean), and most where the defect rearranges the film widely. Nine more had saddles whose filled level lay over r²SCAN's conduction edge or within 0.3 eV of it, and at least four of those ionised. Even with their electrons kept at the defect, the nine fell by 25% on average (17% in HSE06 at those structures), and two by over 75%. At the same structures, 31 r²SCAN barriers differed in VASP by 0.05 eV (root mean square; 6%). Against the RPA at the same structures, 36 barriers of defects with H were on average 12% lower in r²SCAN, and 7 to 8% in HSE06 and DD-PBE0, while HISS's scattered by 12%. For 24 of bare vacancies, the root mean square difference was 5% in HSE06 and DD-PBE0, 10% in r²SCAN and 14% in HISS.", "lab_check": "We found no measured barrier or rate that is known to be this defect's, so these values are unchecked. Models of films' anneals and transistors' drift that were built on like calculations have missed their tests against measurements.", "cell": {"atoms": "In40 Ga8 Zn24 O96", "side_Å": 12.89, "film's_density_g/cm³": 6.31}, "site": "cell 1, site 89, an O that was chosen beside its cell's widest void", "charges": [{"charge": "0", "start": {"hydrogen_is": "H₂", "hydrogen": [{"nearest_O_Å": 2.101, "other_H_Å": 0.748, "Bader_charge_e": 0.0}, {"nearest_O_Å": 2.222, "other_H_Å": 0.748, "Bader_charge_e": -0.02}]}, "search": "132 relaxations at neighbouring places, 96 NEBs and 108 saddles", "hops": [{"hop": "from H₂ to one H on metal and a hydroxyl", "saddles_on_the_way": 1, "H_moves_Å": [1.72, 1.35], "film's_change": {"furthest_move": "O by 0.76 Å", "move_over_0.5_Å": "1 O and 4 Zn", "bonds_broken": "4 Zn–O", "bonds_made": "4 Zn–O"}, "saddle": {"its_unstable_mode_moves_most": "H", "hydrogen": [{"nearest_O_Å": 2.24, "its_metals": "Zn at 1.88 Å (5 O), In at 2.35 Å (6 O)", "other_H_Å": 0.897, "Bader_charge_e": -0.38}, {"nearest_O_Å": 1.347, "next_O_Å": 2.66, "between_those_O_Å": 3.17, "nearest_O's_metals": "Zn at 1.95 Å (4 O), In at 2.18 Å (6 O), In at 2.23 Å (6 O)", "other_H_Å": 0.897, "Bader_charge_e": 0.35}], "imaginary_wavenumber_cm⁻¹": 390}, "end": {"hydrogen_is": "one H on metal and a hydroxyl", "hydrogen": [{"nearest_O_Å": 2.351, "its_metals": "Zn at 1.76 Å (5 O), In at 2.03 Å (5 O)", "other_H_Å": 1.373, "Bader_charge_e": -0.48}, {"nearest_O_Å": 1.002, "next_O_Å": 2.77, "between_those_O_Å": 3.03, "nearest_O's_metals": "Zn at 1.99 Å (4 O), In at 2.23 Å (6 O), In at 2.34 Å (6 O)", "other_H_Å": 1.373, "Bader_charge_e": 0.56}]}, "end_over_the_start_eV": {"r²SCAN": 0.03, "HSE06": -0.13, "DD-PBE0": -0.12, "HISS": -0.1, "HSE06, relaxed": -0.14}, "barrier_eV": {"r²SCAN": 0.28, "HSE06": 0.22, "DD-PBE0": 0.23, "HISS": 0.31, "HSE06, relaxed": 0.22}, "barrier's_range_across_methods": {"eV": 0.1, "percent_of_their_mean": 38}, "zero-point_change_eV": -0.02, "rates": {"100 °C": {"prefactor_THz": 3.4, "log10_of_the_rate_per_second": {"r²SCAN": 8.8, "HSE06": 9.6, "DD-PBE0": 9.4, "HISS": 8.3, "HSE06, relaxed": 9.6}, "range_in_decades": 1.3, "H's_rate_over_D's": 1.9}, "250 °C": {"prefactor_THz": 2.1, "log10_of_the_rate_per_second": {"r²SCAN": 9.6, "HSE06": 10.2, "DD-PBE0": 10.1, "HISS": 9.3, "HSE06, relaxed": 10.2}, "range_in_decades": 0.9, "H's_rate_over_D's": 1.8}, "400 °C": {"prefactor_THz": 1.5, "log10_of_the_rate_per_second": {"r²SCAN": 10.1, "HSE06": 10.5, "DD-PBE0": 10.4, "HISS": 9.8, "HSE06, relaxed": 10.6}, "range_in_decades": 0.7, "H's_rate_over_D's": 1.7}}}, {"hop": "from H₂ to one H on metal and a hydroxyl", "saddles_on_the_way": 4, "H_moves_Å": [5.89, 6.65], "film's_change": {"furthest_move": "Zn by 0.63 Å", "move_over_0.5_Å": "1 Zn", "bonds_broken": "2 Zn–O", "bonds_made": "1 In–O and 2 Zn–O"}, "saddle": {"its_unstable_mode_moves_most": "H", "hydrogen": [{"nearest_O_Å": 2.256, "its_metals": "Zn at 2.10 Å (3 O), Zn at 2.23 Å (4 O)", "other_H_Å": 0.754, "Bader_charge_e": 0.0}, {"nearest_O_Å": 2.179, "its_metals": "Zn at 2.08 Å (4 O), Zn at 2.21 Å (3 O)", "other_H_Å": 0.754, "Bader_charge_e": 0.0}], "imaginary_wavenumber_cm⁻¹": 223}, "end": {"hydrogen_is": "one H on metal and a hydroxyl", "hydrogen": [{"nearest_O_Å": 2.395, "other_H_Å": 1.541, "Bader_charge_e": -0.46}, {"nearest_O_Å": 0.987, "next_O_Å": 2.53, "between_those_O_Å": 3.02, "nearest_O's_metals": "In at 2.17 Å (5 O), In at 2.23 Å (6 O), In at 2.33 Å (6 O)", "other_H_Å": 1.541, "Bader_charge_e": 0.57}]}, "end_over_the_start_eV": {"r²SCAN": -0.12, "HSE06": -0.19, "DD-PBE0": -0.19, "HISS": -0.12, "HSE06, relaxed": -0.19}, "barrier_eV": {"r²SCAN": 0.32, "HSE06": 0.34, "DD-PBE0": 0.35, "HISS": 0.4, "HSE06, relaxed": 0.34}, "barrier's_range_across_methods": {"eV": 0.08, "percent_of_their_mean": 22}, "zero-point_change_eV": 0.0, "other_saddles_that_slow_it": [{"over_r²SCAN's_highest_eV": {"r²SCAN": -0.07, "HSE06": -0.1, "DD-PBE0": -0.09, "HISS": -0.06}, "imaginary_wavenumber_cm⁻¹": 406, "zero-point_change_eV": 0.0, "prefactor_THz": {"100 °C": 0.88, "250 °C": 0.62, "400 °C": 0.48}}], "rates": {"100 °C": {"prefactor_THz": 3.7, "log10_of_the_rate_per_second": {"r²SCAN": 8.1, "HSE06": 7.9, "DD-PBE0": 7.8, "HISS": 7.0, "HSE06, relaxed": 7.9}, "range_in_decades": 1.1, "H's_rate_over_D's": 1.5}, "250 °C": {"prefactor_THz": 3.9, "log10_of_the_rate_per_second": {"r²SCAN": 9.1, "HSE06": 9.0, "DD-PBE0": 9.0, "HISS": 8.3, "HSE06, relaxed": 9.1}, "range_in_decades": 0.8, "H's_rate_over_D's": 1.6}, "400 °C": {"prefactor_THz": 3.9, "log10_of_the_rate_per_second": {"r²SCAN": 9.7, "HSE06": 9.6, "DD-PBE0": 9.6, "HISS": 9.0, "HSE06, relaxed": 9.6}, "range_in_decades": 0.7, "H's_rate_over_D's": 1.6}}, "notes": ["Its rates, and H's over D's (in r²SCAN), count the other saddle given too, while the barrier and the prefactor beside them are those of r²SCAN's highest alone. A height over it is from single points at both saddles, as the search left them, with spin tested only at a narrow gap. Relaxed HSE06 takes HSE06's."]}, {"hop": "H₂ moves to another place", "saddles_on_the_way": 1, "H_moves_Å": [4.03, 4.57], "film's_change": {"furthest_move": "Zn by 0.47 Å", "bonds_broken": "2 Zn–O", "bonds_made": "2 Zn–O"}, "saddle": {"its_unstable_mode_moves_most": "H", "hydrogen": [{"nearest_O_Å": 1.542, "its_metals": "Zn at 1.99 Å (3 O), In at 2.27 Å (6 O)", "other_H_Å": 0.789, "Bader_charge_e": 0.16}, {"nearest_O_Å": 1.998, "its_metals": "Zn at 1.89 Å (3 O), In at 2.38 Å (5 O)", "other_H_Å": 0.789, "Bader_charge_e": -0.19}], "atoms_within_3.5_Å_of_the_moving_H_xyz": "H 0.00 0.00 0.00; H -0.50 0.32 0.52; Zn 0.85 -0.73 1.53; O 1.63 -1.14 -0.20; O -0.08 1.19 -1.95; O -1.67 1.03 1.23; In 0.33 -0.96 -2.15; In -1.98 1.35 -0.87; O 2.09 2.08 0.14; O -0.58 -1.69 2.36; O -3.05 -0.58 -0.36; O 0.80 0.51 3.04; In -2.62 -0.74 1.80; O -1.49 -1.99 -2.26; In 3.35 0.43 -0.03; In 0.91 3.02 -1.33", "imaginary_wavenumber_cm⁻¹": 370}, "end": {"hydrogen_is": "H₂", "hydrogen": [{"nearest_O_Å": 1.903, "its_metals": "Zn at 1.91 Å (4 O)", "other_H_Å": 0.762, "Bader_charge_e": -0.15}, {"nearest_O_Å": 1.645, "other_H_Å": 0.762, "Bader_charge_e": 0.13}]}, "end_over_the_start_eV": {"r²SCAN": 1.09, "HSE06": 0.99, "DD-PBE0": 0.99, "HISS": 0.95, "HSE06, relaxed": 0.98}, "barrier's_range_across_methods": {"eV": 0.07, "percent_of_their_mean": 4}, "zero-point_change_eV": 0.03, "rates": {"100 °C": {"prefactor_THz": 11.0, "log10_of_the_rate_per_second": {"r²SCAN": -11.5, "HSE06": -10.9, "DD-PBE0": -11.1, "HISS": -11.9, "HSE06, relaxed": -10.9}, "range_in_decades": 1.0, "H's_rate_over_D's": 1.2}, "250 °C": {"prefactor_THz": 13.0, "log10_of_the_rate_per_second": {"r²SCAN": -4.4, "HSE06": -4.0, "DD-PBE0": -4.1, "HISS": -4.7, "HSE06, relaxed": -4.0}, "range_in_decades": 0.7, "H's_rate_over_D's": 1.4}, "400 °C": {"prefactor_THz": 14.0, "log10_of_the_rate_per_second": {"r²SCAN": -0.5, "HSE06": -0.2, "DD-PBE0": -0.2, "HISS": -0.7, "HSE06, relaxed": -0.1}, "range_in_decades": 0.5, "H's_rate_over_D's": 1.4}}}], "notes": ["It also shifts to and from a neighbouring place, over less than 0.2 eV and with too low a barrier back to count as a hop."]}], "note_on_the_runs": "A run of rough relaxations has up to four, with the time of all and the steps of the longest.", "run_times": ["rough r²SCAN relaxations of a search, in our DFT code, 36 runs (170 atoms): 109 to 632 s each on 8 vCPUs (AMD EPYC, Intel Xeon).", "rough r²SCAN bands, with their saddles and descents, in our DFT code, 96 runs (170 atoms): 123 to 3,239 s each on 8 vCPUs (AMD EPYC, Intel Xeon).", "r²SCAN saddle search and single point, in our DFT code, 3 runs (170 atoms): 182 to 249 s each on 8 vCPUs (AMD EPYC).", "single points in HSE06, DD-PBE0, HISS, with the search for lower states, in our DFT code, 6 runs (170 atoms): 38 to 45 s each on one H200.", "HSE06 saddle search and single point, in our DFT code, 3 runs (170 atoms): 27 to 41 s each on one H200.", "r²SCAN relaxation and single point, in our DFT code, 3 runs (170 atoms): 156 to 247 s each on 8 vCPUs (AMD EPYC).", "HSE06 relaxation and single point, in our DFT code, 3 runs (170 atoms): 21 to 35 s each on one H200.", "the whole cell's rough r²SCAN force constants, by finite differences, in our DFT code, 4 runs (170 atoms): 172 to 193 s each on one H200.", "the whole cell's rough r²SCAN force constants, by finite differences, in our DFT code (170 atoms): 194 s on one H100.", "single points in r²SCAN, HSE06, DD-PBE0, HISS, with the search for lower states, in our DFT code, 2 runs (170 atoms): 46 to 50 s each on one H100."]}